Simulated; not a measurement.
{"property": "nucleation of a metal on a surface: a small cluster, flat against heaped", "metal": "Mo", "atoms": 4, "substrate": "bare ZrN(100)", "series": ["Mo clusters on bare ZrN(100), by the number of atoms", "Clusters of 4 atoms on bare ZrN(100), by the metal", "Clusters of 4 Mo atoms, by the substrate"], "slab": "The slab was cut from the bulk crystal, with 4 atomic layers. The lowest 2 are held at the bulk's places. Its cell has 104 atoms. ", "method": "Plane-wave PAW DFT, with a dipole correction, a 3×3 k-mesh and 0.15 eV of Gaussian smearing, from which the energies are extrapolated to none. r²SCAN+rVV10 (cutoff 510 eV) chose the structures. RPBE (510 eV) and PBEsol (510 eV) relaxed those again wherever they give a value, with no wider search. All are on r²SCAN+rVV10's lattice. In the DFT code each final energy had a search for lower electronic states with collinear spins, which doesn't try every magnetic order. There is no spin–orbit, zero-point or thermal term, and no vibrations were calculated. The free atom is in each method's lowest state, which needn't be the real atom's.", "search": "The learned potentials PET-MAD-S v1.6.0 and PET-OMat-S v1.0.0 (with D3) and a third one relaxed 466 random, grown and altered starts, and any that split or came within 4.3 Å of its periodic image was dropped. r²SCAN+rVV10 at 450 eV on a 2×2 k-mesh shifted off Γ began to relax 15 of their low structures, and went on with 6, of which 3 had the full settings. A potential also chose some of the relaxations' steps, but every structure here ends on DFT's own forces (at most 0.06 eV/Å, or 0.08 in the other relaxed methods).", "definitions": "A cluster is heaped if an atom sits on top of others, or stands over 1.2 Å above one and clearly further from the slab, so an upright one counts. Any other is called flat, and can be tilted, puckered or even three-dimensional. Either may be a saddle. One under which a bond of the slab has parted counts apart, as reacted. Reactions, alloying and defects weren't searched for. But for their difference, the energies are of the lower of flat and heaped, and a positive binding is a gain.", "known_errors": "This method missed our own marks against measurements. In r²SCAN+rVV10, dimers' binding on metals had a median error of 47% (0.09 eV; always guessing the measured median gives 34%), too strong in 6 of 14, with the right sign in 10 of 11 changes over 0.1 eV. Lone atoms' binding, nearly all on metals, had a median error of 26% (0.53 eV; always guessing the measured median gives 15%), too strong in 21 of 26, with the right sign in 48 of 62 changes over 0.1 eV. Whether the flat cluster of six is the lower gave the observed wetting in 50 of 59 pairs, and wrongly said 'wets' in 9 and 'does not wet' in 0, while guessing that metals alone are wetted gets 50. No nitride, silica or passivated face was among these. A search of twice the effort from another seed, on 25 random pairs of this sort, ended over 0.1 eV lower for 8 of 129 structures and as much higher for 1 (by at most 1.2 eV, or 11% of that one's binding against free atoms). It found 6 forms that the first hadn't, and missed 3. With a denser mesh (and a metal one layer thicker) or a wider sheet, the binding per atom of 12 clusters of four against free atoms moved by at most 0.09 eV (2%). Heaped less flat moved by at most 0.11 eV (10% of its mean size), but for one case whose new search missed the lowest heap, by 2.0 eV.", "doubts": ["Some of these results are doubtful; see the notes after them."], "energies_eV": {"heaped less flat, for the whole cluster (positive if flat is lower)": {"r²SCAN+rVV10": 2.28, "RPBE": 1.75, "PBEsol": 2.68}, "binding per atom, against lone adatoms": {"r²SCAN+rVV10": 1.47, "RPBE": 1.44, "PBEsol": 1.65}, "binding of the last atom, against a lone adatom": {"r²SCAN+rVV10": 2.84, "RPBE": 2.68, "PBEsol": 3.03}, "energy per atom over the bulk metal": {"r²SCAN+rVV10": 1.83, "RPBE": 1.8, "PBEsol": 1.85}, "binding per atom, against free atoms": {"r²SCAN+rVV10": 4.16, "RPBE": 3.85, "PBEsol": 5.27}, "binding against two clusters, of 2 and 2 atoms": {"r²SCAN+rVV10": 2.68, "RPBE": 2.34, "PBEsol": 2.7}}, "agreement_on_the_sign": {"heaped less flat, for the whole cluster (positive if flat is lower)": "all 3 methods agree", "binding per atom, against lone adatoms": "all 3 methods agree"}, "structures_in_r²SCAN+rVV10": {"surface_cell_ang": [[11.67, 0.0], [0.0, 11.67]], "flat": {"shape": "planar", "raised_atoms": 0, "distances_between_neighbours_ang": [2.47, 2.47, 2.47, 2.47, 3.33], "each_atom's_nearest_in_the_slab_ang": ["N 2.04", "N 2.09", "N 2.04", "N 2.09"], "heights_over_the_clean_slab's_highest_atom_but_H_ang": [1.84, 1.89, 1.84, 1.89], "largest_move_of_a_slab_atom_but_H_ang": 0.16, "bader_charge_e": -0.43, "atoms'_Hirshfeld_moments_muB": [0.8, 0.9, 0.8, 0.9], "moment_of_the_cell_muB": 3.8, "work_function_eV": 3.72, "binding_within_the_cluster_lifted_off_and_frozen_eV": 6.67, "binding_of_that_frozen_cluster_to_the_slab_eV": 9.96, "distance_to_its_periodic_image_ang": 8.1, "atoms_from_its_middle_ang": ["Mo -0.36 1.78 -0.03", "Mo -1.63 -0.33 0.03", "Mo 0.36 -1.78 -0.03", "Mo 1.63 0.33 0.03"], "nearest_slab_atoms_ang": ["N 0.45 -2.25 -2.01", "N -0.45 2.25 -2.01", "N -2.25 -0.45 -1.97", "N 2.25 0.45 -1.97", "Zr 0.00 0.00 -2.10", "Zr 2.77 -1.84 -1.88", "Zr -2.77 1.84 -1.88", "Zr -1.84 -2.77 -1.88", "Zr 1.84 2.77 -1.88", "Zr 0.91 -4.52 -1.93", "Zr -0.91 4.52 -1.93"]}, "heaped": {"shape": "three-dimensional", "raised_atoms": 2, "distances_between_neighbours_ang": [2.28, 2.42, 2.42, 2.43, 2.43, 3.05], "each_atom's_nearest_in_the_slab_ang": ["N 2.09", "Zr 3.37", "N 2.09", "Zr 3.36"], "heights_over_the_clean_slab's_highest_atom_but_H_ang": [1.91, 3.41, 1.91, 3.41], "largest_move_of_a_slab_atom_but_H_ang": 0.23, "bader_charge_e": -0.88, "atoms'_Hirshfeld_moments_muB": [0.9, 0.4, 0.9, 0.4], "moment_of_the_cell_muB": 2.9, "work_function_eV": 3.47, "binding_within_the_cluster_lifted_off_and_frozen_eV": 6.27, "binding_of_that_frozen_cluster_to_the_slab_eV": 8.08, "distance_to_its_periodic_image_ang": 9.3, "atoms_from_its_middle_ang": ["Mo 0.84 1.27 -0.75", "Mo -0.95 0.63 0.75", "Mo -0.85 -1.27 -0.75", "Mo 0.95 -0.64 0.75"], "nearest_slab_atoms_ang": ["N -0.91 -1.37 -2.84", "N 0.91 1.37 -2.84", "Zr 1.38 -0.92 -2.57", "Zr -1.38 0.92 -2.57", "Zr 0.44 3.61 -2.67", "Zr -0.44 -3.61 -2.67", "Zr 3.16 1.80 -2.67", "Zr -3.16 -1.80 -2.67"]}}, "lone_adatom": {"binding_against_the_free_atom_eV": {"r²SCAN+rVV10": 2.69, "RPBE": 2.41, "PBEsol": 3.62}, "in_r²SCAN+rVV10": {"each_atom's_nearest_in_the_slab_ang": ["N 1.96"], "heights_over_the_clean_slab's_highest_atom_but_H_ang": [1.73], "largest_move_of_a_slab_atom_but_H_ang": 0.23, "bader_charge_e": -0.53, "atoms'_Hirshfeld_moments_muB": [0.7], "moment_of_the_cell_muB": 0.4, "work_function_eV": 2.47}}, "free_atom's_unpaired_electrons": {"r²SCAN+rVV10": 6.0, "RPBE": 6.0, "PBEsol": 6.0}, "bulk_metal_cohesive_energy_eV": {"r²SCAN+rVV10": 5.99, "RPBE": 5.65, "PBEsol": 7.12}, "clean_slab_in_r²SCAN+rVV10": {"work_function_eV": 2.29}, "other_runs": "Those of the lone adatom, the clean slab and the other references are in this pair's record of two atoms, and each smaller cluster's in its own.", "notes_on_the_results": {"doubts": ["The program questioned the state or energy of the heaped cluster in RPBE (density_in_vacuum)."]}, "run_times": ["relaxations with a learned potential, and not DFT, 5 runs (108 atoms): 1 to 18 s each on one shared H100.", "search for a cluster's structures on the learned potential PET-MAD-S v1.6.0 (108 atoms): 400 s on 8 vCPUs (Intel Xeon).", "search for a cluster's structures on the learned potential PET-OMat-S v1.0.0 (108 atoms): 393 s on 8 vCPUs (AMD EPYC).", "r²SCAN+rVV10 points of a first look at a cluster, in the DFT code, 7 runs (108 atoms): 143 to 674 s each on 16 vCPUs (AMD EPYC, Intel Xeon).", "r²SCAN+rVV10 points of a first look at a cluster (first steps chosen on PET-OMat-S v1.0.0, corrected to them), in the DFT code, 2 runs (108 atoms): 181 to 186 s each on 16 vCPUs (AMD EPYC).", "r²SCAN+rVV10 points of a first look at a cluster (first steps chosen on PET-MAD-S v1.6.0, corrected to them), in the DFT code, 6 runs (108 atoms): 165 to 495 s each on 16 vCPUs (AMD EPYC, Intel Xeon).", "r²SCAN+rVV10 points that relax a cluster (first steps chosen on PET-OMat-S v1.0.0, corrected to them), in the DFT code, 2 runs (108 atoms): 325 to 381 s each on 16 vCPUs (Intel Xeon).", "r²SCAN+rVV10 points that relax a cluster (first steps chosen on PET-MAD-S v1.6.0, corrected to them), in the DFT code (108 atoms): 371 s on 16 vCPUs (Intel Xeon).", "r²SCAN+rVV10 points that relax a cluster, in the DFT code (108 atoms): 209 s on 8 vCPUs (Intel Xeon).", "r²SCAN+rVV10 points that relax a cluster, with the search for lower states (first steps chosen on PET-OMat-S v1.0.0, corrected to them), in the DFT code (108 atoms): 2,768 s on 32 vCPUs (Intel Xeon).", "r²SCAN+rVV10 points that relax a cluster, with the search for lower states (first steps chosen on PET-MAD-S v1.6.0, corrected to them), in the DFT code (108 atoms): 875 s on 32 vCPUs (AMD EPYC).", "r²SCAN+rVV10 points that relax a cluster, with the search for lower states, in the DFT code (108 atoms): 929 s on 32 vCPUs (AMD EPYC).", "RPBE points that relax a cluster, with the search for lower states (first steps chosen on PET-OMat-S v1.0.0, corrected to them), in the DFT code (108 atoms): 689 s on 32 vCPUs (AMD EPYC).", "PBEsol points that relax a cluster, with the search for lower states (first steps chosen on PET-OMat-S v1.0.0, corrected to them), in the DFT code (108 atoms): 1,135 s on 32 vCPUs (AMD EPYC).", "r²SCAN+rVV10 single points of a cluster lifted off its slab, with the search for lower states, in the DFT code, 2 runs (4 atoms): 360 to 576 s each on 8 vCPUs (AMD EPYC, Intel Xeon).", "RPBE points that relax a cluster, with the search for lower states (first steps chosen on PET-MAD-S v1.6.0, corrected to them), in the DFT code (108 atoms): 1,118 s on 32 vCPUs (AMD EPYC).", "PBEsol points that relax a cluster, with the search for lower states (first steps chosen on PET-MAD-S v1.6.0, corrected to them), in the DFT code (108 atoms): 866 s on 32 vCPUs (Intel Xeon)."]}